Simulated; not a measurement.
{"material": "P4₂/mnm TiO₂(110) on I4₁/amd ZrSiO₄(100)", "family": "junctions of semiconductors and insulators", "design": {"substrate": "ZrSiO4", "film": "TiO2", "fit": 1}, "method": "One abrupt interface between two stoichiometric slabs in vacuum, at 0 K, with the film strained to the substrate. Indices are on the axes of each space group's standard setting. Each crystal was relaxed beforehand in r²SCAN+rVV10 in VASP. The learned potential PET-MAD ranked its faces and endings, and with D3 chose the arrangement, and but for magnetic metals and some other magnets set the film's thinning and inner displacements and each slab's far face, which DFT holds as they are. r²SCAN+rVV10 in our DFT code (PAW, 480 eV, dipole correction) relaxed up to 6 Å on each side of the interface, and the same atoms of each slab alone, for up to three pairs of endings. The values are those of the pair with the highest work of separation less the cost of its two cuts, which is the potential's less what the bare slabs gain in DFT. Band edges are those of the unstrained bulk crystals in HSE06, plus any spin–orbit shift from r²SCAN in VASP, lined up by the atoms' potentials in each slab's middle, and followed to the interface along any field there.", "check_against_measurements": {"summary": "The valence offsets were compared with published measurements on 103 pairs, whatever face was measured, and the conduction offsets on 40, many of them derived from measured gaps. They were 0.91 and 0.93 eV off (root mean square). Half of the valence offsets were within 0.38 eV, but 19 missed by over 1 eV, and the worst by 3.9 eV. Sorted afterwards, those with a face that is said to be made neutral by a partly filled plane, or with a warning of a field, did no better than predicting no change, and those with a gap of over 6 eV were about 1.2 eV off. The work and the dipole are unchecked. About a fifth of the library was added after this comparison: most of its magnets, ordered alloys and semimetals, every crystal of over 24 atoms, and those with Pr, Nd or a noble gas.", "properties": {"valence offset": {"bar": "missed, with a mean error in a change of 0.92 eV, against a bar of 0.35 and 1.76 for predicting no change", "least_change_taken_as_resolved": "0.95 eV"}, "conduction offset": {"bar": "missed, with a mean error in a change of 0.70 eV, against a bar of 0.35 and 1.42 for predicting no change", "least_change_taken_as_resolved": "0.95 eV"}}}, "warnings": ["Nothing tests how far the two crystals would react in time, or whether this interface could be grown. Other faces, endings or oxygen contents can give very different values."], "substrate": {"formula": "ZrSiO4", "space_group": "I4_1/amd", "lattice_lengths_A": [6.605, 6.605, 5.99], "face": "(100)", "cells_in_the_ending": 1, "outer_planes_before_relaxing": "O₂, Zr₂Si₂O₄ at 1.2 Å, O₂ at 2.4 Å", "on_the_relaxed_bare_face": "each element's outermost atom lies at a depth of 0.0 Å for O, 1.1 Å for Si and 1.2 Å for Zr", "hse06_gap_eV": 6.49, "r2scan_rvv10_gap_without_spin_orbit_coupling_eV": 5.27, "spin_orbit_coupling_included": true, "bare_ionisation_energy_eV": 9.0, "bare_electron_affinity_eV": 2.51}, "film": {"formula": "TiO2", "space_group": "P4_2/mnm", "lattice_lengths_A": [4.587, 4.587, 2.957], "face": "(110)", "cells_in_the_ending": 1, "outer_planes_before_relaxing": "O, Ti₂O₂ at 1.3 Å, O at 2.5 Å", "on_the_relaxed_bare_face": "each element's outermost atom lies at a depth of 0.0 Å for O and 1.0 Å for Ti", "note": "The lattice lengths are the unstrained crystal's, and the bare levels the strained film's.", "hse06_gap_eV": 3.37, "r2scan_rvv10_gap_without_spin_orbit_coupling_eV": 2.21, "spin_orbit_coupling_included": false, "bare_ionisation_energy_eV": 8.05, "bare_electron_affinity_eV": 4.67}, "fit": "2 cells of TiO₂(110) on 1 of ZrSiO₄(100), with [001] along [001], in 39.6 Å² and 144 atoms; the film is strained by +1.8% and +1.3% in the plane and −0.2% along its normal", "values": {"valence_offset_eV": 1.35, "conduction_offset_eV": -1.76, "work_of_separation_J_per_m2": 0.74, "shortest_distance_across_A": 2.11, "interface_dipole_eV": 0.4, "alignment": "straddling (type I), with the lower conduction edge in TiO₂ and the higher valence edge in TiO₂"}, "standard_errors": {}, "definitions": {"valence_offset_eV": "The film's valence edge less the substrate's.", "conduction_offset_eV": "The film's conduction edge less the substrate's.", "work_of_separation_J_per_m2": "The energy to part the interface into two relaxed slabs, with the film still strained.", "shortest_distance_across_A": "The shortest distance between an atom of the substrate and one of the film.", "interface_dipole_eV": "How far joining raises the film's levels against the substrate's, from where a common vacuum level puts them."}, "search": ["the learned potential PET-MAD, with D3's dispersion, relaxed 32 placings, and has a work of separation of 0.81 J/m² for this one", "ZrSiO₄ ends, before relaxing and in one cell of its face, in O₂, Zr₂Si₂O₄ at 1.2 Å, O₂ at 2.4 Å", "TiO₂ ends, before relaxing and in one cell of its face, in O, Ti₂O₂ at 1.3 Å, O at 2.5 Å"], "other_endings": [], "bonding": "shortest distance across 2.11 Å (Ti–O, the film's atom first); contacts within 1.17 times their covalent radii and 0.7 Å of both atoms' shortest: Ti–O 5.1 per nm² at 2.11–2.14 Å, O–Zr 2.5 per nm² at 2.13 Å", "structure": {"cell_A": [[5.99, 0.0, 0.0], [0.0, 6.605, 0.0], [0.0, 0.0, 51.84]], "symbols": "O O Zr Zr Si Si O O O O O O O O Zr Zr Si Si O O O O O O O O Zr Zr Si Si O O O O O O O O Zr Zr Si Si O O O O O O O O Zr Zr Si Si O O O O O O O O Zr Zr Si Si O O O O O O O Ti Ti O O O O Ti Ti O O O O Ti Ti O O O O Ti Ti O O O O Ti Ti O O O O Ti Ti O O O O Ti Ti O O O O Ti Ti O O O O Ti Ti O O O O Ti Ti O O O O Ti Ti O O O O Ti Ti O O O", "substrate_atoms": 72, "positions_from_the_learned_potential_A": [[4.75, 3.3, 6.67], [5.73, 6.6, 6.67], [1.43, 6.6, 7.89], [3.07, 3.3, 7.89], [5.96, 3.3, 7.73], [4.52, 6.6, 7.73], [1.11, 2.11, 7.71], [3.39, 1.19, 7.72], [1.11, 4.49, 7.71], [3.39, 5.41, 7.71], [5.5, 6.6, 9.08], [4.98, 3.3, 9.08], [1.9, 6.6, 9.93], [2.59, 3.3, 9.93], [4.51, 3.3, 11.14], [5.97, 6.61, 11.14], [2.99, 6.6, 11.14], [1.51, 3.3, 11.14], [4.06, 5.38, 11.15], [0.44, 4.52, 11.15], [4.06, 1.22, 11.15], [0.44, 2.08, 11.15], [2.57, 3.3, 12.36], [1.92, 0.0, 12.36], [4.92, 3.3, 13.23], [5.57, 0.0, 13.23], [1.5, 0.0, 14.45], [2.99, 3.3, 14.45], [0.0, 3.3, 14.45], [4.49, 0.0, 14.45], [1.07, 2.08, 14.45], [3.42, 1.22, 14.45], [1.07, 4.52, 14.45], [3.42, 5.39, 14.45], [5.57, 0.0, 15.67], [4.92, 3.3, 15.67], [1.92, 0.0, 16.53], [2.57, 3.3, 16.53], [4.49, 3.3, 17.75], [0.0, 0.0, 17.75], [2.99, 0.0, 17.75], [1.5, 3.3, 17.75], [4.07, 5.39, 17.75], [0.42, 4.52, 17.75], [4.07, 1.22, 17.75], [0.42, 2.08, 17.75], [2.57, 3.3, 18.97], [1.92, 0.0, 18.97], [4.92, 3.3, 19.84], [5.57, 0.0, 19.84], [1.51, 6.6, 21.05], [2.99, 3.31, 21.05], [5.98, 3.3, 21.06], [4.49, 0.0, 21.03], [1.06, 2.08, 21.06], [3.42, 1.21, 21.05], [1.06, 4.53, 21.05], [3.42, 5.39, 21.05], [5.56, 6.61, 22.26], [4.9, 3.31, 22.27], [1.93, 6.57, 23.18], [2.52, 3.33, 23.09], [4.46, 3.33, 24.4], [5.96, 0.04, 24.27], [2.92, 0.01, 24.49], [1.47, 3.35, 24.34], [4.11, 5.49, 24.55], [0.35, 4.53, 24.36], [4.0, 1.23, 24.44], [0.42, 2.09, 24.3], [2.65, 3.57, 25.42], [1.72, 6.55, 25.61], [4.47, 6.3, 45.17], [4.47, 3.0, 43.76], [5.97, 6.3, 44.12], [5.97, 4.22, 44.08], [5.97, 1.76, 44.06], [4.47, 6.29, 42.66], [4.47, 3.02, 41.96], [4.47, 6.44, 40.81], [5.96, 3.19, 40.62], [5.97, 1.01, 40.73], [5.97, 5.0, 40.7], [4.47, 3.01, 39.46], [4.47, 6.31, 38.74], [4.47, 3.01, 37.48], [5.97, 6.31, 37.48], [5.97, 4.29, 37.48], [5.97, 1.72, 37.48], [4.47, 6.31, 36.22], [4.47, 3.01, 35.5], [4.47, 6.31, 34.24], [5.97, 3.01, 34.24], [5.97, 0.99, 34.25], [5.97, 5.03, 34.24], [4.47, 3.01, 32.99], [4.47, 6.31, 32.27], [4.4, 3.1, 30.94], [5.94, 6.46, 31.12], [5.95, 4.29, 31.0], [5.96, 1.7, 30.99], [4.47, 6.22, 29.81], [4.4, 3.0, 29.03], [4.48, 6.15, 28.03], [5.96, 3.09, 27.88], [5.86, 0.8, 27.72], [0.03, 5.0, 27.63], [4.66, 3.0, 26.49], [1.48, 6.3, 45.17], [1.48, 3.0, 43.76], [2.98, 6.3, 44.12], [2.98, 4.22, 44.08], [2.98, 1.76, 44.06], [1.48, 6.29, 42.66], [1.48, 3.02, 41.96], [1.48, 6.44, 40.81], [2.97, 3.19, 40.62], [2.97, 1.01, 40.73], [2.97, 5.0, 40.7], [1.48, 3.01, 39.46], [1.48, 6.31, 38.74], [1.48, 3.01, 37.48], [2.97, 6.31, 37.48], [2.97, 4.29, 37.48], [2.97, 1.72, 37.48], [1.48, 6.31, 36.22], [1.48, 3.01, 35.5], [1.48, 6.31, 34.24], [2.97, 3.01, 34.24], [2.97, 0.99, 34.25], [2.97, 5.03, 34.24], [1.48, 3.01, 32.99], [1.48, 6.31, 32.27], [1.43, 3.14, 30.95], [2.89, 6.46, 31.0], [2.97, 4.3, 31.04], [2.99, 1.7, 31.02], [1.51, 6.36, 29.69], [1.54, 3.07, 29.1], [1.52, 6.49, 27.71], [2.94, 3.06, 27.45], [3.12, 0.9, 27.71], [2.95, 5.0, 27.66], [1.31, 2.5, 26.81]], "relaxed_positions_A": [[4.75, 3.3, 6.67], [5.73, 6.6, 6.67], [1.43, 6.6, 7.89], [3.07, 3.3, 7.89], [5.96, 3.3, 7.73], [4.52, 6.6, 7.73], [1.11, 2.11, 7.71], [3.39, 1.19, 7.72], [1.11, 4.49, 7.71], [3.39, 5.41, 7.71], [5.5, 6.6, 9.08], [4.98, 3.3, 9.08], [1.9, 6.6, 9.93], [2.59, 3.3, 9.93], [4.51, 3.3, 11.14], [5.97, 6.61, 11.14], [2.99, 6.6, 11.14], [1.51, 3.3, 11.14], [4.06, 5.38, 11.15], [0.44, 4.52, 11.15], [4.06, 1.22, 11.15], [0.44, 2.08, 11.15], [2.57, 3.3, 12.36], [1.92, 0.0, 12.36], [4.92, 3.3, 13.23], [5.57, 0.0, 13.23], [1.5, 0.0, 14.45], [2.99, 3.3, 14.45], [0.0, 3.3, 14.45], [4.49, 0.0, 14.45], [1.07, 2.08, 14.45], [3.42, 1.22, 14.45], [1.07, 4.52, 14.45], [3.42, 5.39, 14.45], [5.57, 0.0, 15.67], [4.92, 3.3, 15.67], [1.92, 0.0, 16.53], [2.57, 3.3, 16.53], [4.49, 3.3, 17.75], [0.0, 0.0, 17.75], [2.99, 0.0, 17.75], [1.5, 3.3, 17.75], [4.07, 5.39, 17.75], [0.42, 4.52, 17.75], [4.07, 1.22, 17.75], [0.42, 2.08, 17.75], [2.57, 3.3, 18.97], [1.92, 0.0, 18.97], [4.92, 3.3, 19.84], [5.57, 0.0, 19.84], [1.51, 6.6, 21.05], [2.99, 3.3, 21.06], [5.98, 3.3, 21.06], [4.49, 0.0, 21.04], [1.06, 2.08, 21.05], [3.42, 1.21, 21.06], [1.06, 4.53, 21.04], [3.42, 5.39, 21.05], [5.56, 6.6, 22.27], [4.9, 3.31, 22.27], [1.94, 6.57, 23.18], [2.52, 3.33, 23.09], [4.46, 3.34, 24.4], [5.96, 0.04, 24.28], [2.92, 0.01, 24.49], [1.47, 3.35, 24.35], [4.11, 5.49, 24.57], [0.35, 4.53, 24.37], [4.0, 1.24, 24.45], [0.42, 2.09, 24.3], [2.66, 3.58, 25.42], [1.72, 6.56, 25.61], [4.48, 6.31, 45.16], [4.48, 3.01, 43.75], [5.98, 6.31, 44.11], [5.98, 4.24, 44.06], [5.98, 1.77, 44.04], [4.48, 6.31, 42.64], [4.48, 3.04, 41.95], [4.48, 6.46, 40.8], [5.97, 3.2, 40.6], [5.98, 1.02, 40.71], [5.98, 5.01, 40.69], [4.48, 3.02, 39.44], [4.48, 6.32, 38.72], [4.48, 3.02, 37.47], [5.98, 6.32, 37.47], [5.98, 4.3, 37.47], [5.98, 1.74, 37.47], [4.48, 6.32, 36.21], [4.48, 3.02, 35.49], [4.48, 6.32, 34.23], [5.98, 3.02, 34.23], [5.98, 1.0, 34.23], [5.98, 5.04, 34.23], [4.48, 3.02, 32.97], [4.48, 6.32, 32.25], [4.46, 3.12, 30.94], [6.02, 6.48, 31.03], [5.97, 4.31, 30.99], [5.97, 1.71, 30.98], [4.48, 6.26, 29.79], [4.4, 3.0, 29.04], [4.47, 6.17, 28.01], [5.96, 3.09, 27.88], [5.85, 0.81, 27.67], [0.02, 5.0, 27.64], [4.66, 3.02, 26.49], [1.49, 6.31, 45.16], [1.49, 3.01, 43.75], [2.99, 6.31, 44.11], [2.99, 4.24, 44.06], [2.99, 1.77, 44.04], [1.49, 6.31, 42.64], [1.49, 3.04, 41.95], [1.49, 6.46, 40.8], [2.98, 3.2, 40.6], [2.98, 1.02, 40.71], [2.98, 5.01, 40.69], [1.49, 3.02, 39.44], [1.49, 6.32, 38.72], [1.49, 3.02, 37.47], [2.98, 6.32, 37.47], [2.98, 4.3, 37.47], [2.98, 1.74, 37.47], [1.49, 6.32, 36.21], [1.49, 3.02, 35.49], [1.49, 6.32, 34.23], [2.98, 3.02, 34.23], [2.98, 1.0, 34.23], [2.98, 5.04, 34.23], [1.49, 3.02, 32.97], [1.49, 6.32, 32.25], [1.49, 3.14, 30.95], [2.98, 6.48, 31.08], [2.99, 4.32, 31.03], [2.99, 1.71, 31.03], [1.49, 6.38, 29.69], [1.53, 3.08, 29.09], [1.51, 6.48, 27.73], [2.93, 3.05, 27.44], [3.1, 0.91, 27.7], [2.94, 5.0, 27.66], [1.29, 2.53, 26.79]], "largest_force_eV_per_A": 0.062}, "run_times": ["structure search with the learned potential PET-MAD and D3 (144 atoms): 328 s on 16 vCPUs (Intel Xeon).", "r²SCAN+rVV10 potentials and edges of a bulk crystal in our DFT code, 2 runs (6 to 12 atoms): 4 to 5 s each on 16 vCPUs (AMD EPYC).", "HSE06 band edges of a bulk crystal in our DFT code, 2 runs (6 to 12 atoms): 6 to 9 s each on 16 vCPUs (AMD EPYC).", "r²SCAN+rVV10 relaxation of a slab in our DFT code, 3 runs (72 to 144 atoms): 74 to 698 s each on 16 vCPUs (AMD EPYC).", "r²SCAN+rVV10 single point of a slab in our DFT code, 3 runs (72 to 144 atoms): 23 to 128 s each on 16 vCPUs (AMD EPYC)."]}